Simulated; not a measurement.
{"material": "amorphous Al₅₂Si₂₄Ta₂₄ oxide", "family": "silicate, aluminate and oxynitride glasses", "design": {"Al": 52, "Mg": 0, "Sr": 0, "La": 0, "Y": 0, "Sc": 0, "Ta": 24, "Ti": 0, "nitrogen": 0}, "nominal_atomic_percent": {"Al": 18.18, "Si": 8.39, "Ta": 8.39, "O": 65.03}, "method": "One small cell of this glass, which a learned potential quenched from the melt. r²SCAN in the DFT code relaxed the atoms without spin, in a cell whose volume the potential had set, and HSE06 was run on the result. A gap lies between a cell's highest filled and lowest empty levels at Γ, so tail and defect states count. The formation energy is from the elements' crystals and O₂ and N₂ molecules, with no correction. The quench is many orders of magnitude faster than any real melt's, and the glass has no hydrogen or pores, so a deposited film may be denser or lighter. This composition may crystallise or unmix when it is really melted.", "check_against_measurements": "None of these values has been checked against measurements.", "atoms_in_the_cell": {"Al": 15, "O": 54, "Si": 7, "Ta": 7}, "shows_crystalline_order": false, "formation_energy_ev_per_atom": -3.022, "r2scan_gap_ev": 3.909, "hse06_gap_ev": 5.073, "relaxation": {"converged": true, "steps": 7, "energy_change_ev": -0.161, "largest_force_left_ev_per_angstrom": 0.064}, "structure_from_the_learned_potential": {"cubic_cell_side_angstrom": 10.451, "positions_angstrom": {"Al": [[5.943, 9.469, 5.345], [7.172, 2.467, 9.417], [2.204, 3.446, 0.078], [7.521, 8.073, 1.485], [6.723, 3.994, 2.076], [2.682, 3.807, 7.837], [1.882, 5.536, 2.773], [4.791, 0.652, 3.461], [6.436, 6.125, 5.136], [9.254, 5.612, 6.51], [3.954, 7.901, 4.299], [9.136, 9.132, 10.236], [9.999, 4.475, 1.551], [8.923, 6.099, 3.433], [9.88, 9.011, 3.273]], "O": [[0.862, 2.086, 4.129], [2.279, 5.474, 7.531], [5.891, 7.478, 1.721], [8.701, 2.019, 4.355], [3.597, 6.679, 2.919], [8.213, 4.949, 2.26], [3.606, 3.877, 9.434], [7.038, 5.562, 9.658], [4.439, 9.54, 4.145], [2.457, 4.495, 4.076], [6.551, 0.908, 9.051], [0.371, 9.289, 0.074], [4.464, 6.342, 9.741], [6.602, 2.605, 5.939], [0.254, 6.279, 5.864], [5.61, 7.672, 5.096], [8.548, 7.776, 2.944], [2.633, 7.569, 5.306], [5.237, 9.978, 6.893], [8.934, 6.285, 8.075], [4.014, 3.346, 6.656], [7.566, 9.365, 6.357], [1.229, 3.248, 9.03], [6.601, 3.275, 0.416], [0.094, 5.594, 2.949], [2.705, 1.934, 0.625], [2.98, 8.075, 8.013], [5.137, 4.903, 1.421], [0.783, 8.188, 2.506], [2.346, 10.085, 1.746], [2.519, 7.798, 0.502], [8.578, 9.469, 8.589], [6.412, 2.802, 3.27], [9.9, 2.799, 2.041], [5.919, 5.149, 6.431], [5.777, 8.487, 9.246], [4.739, 0.713, 1.764], [6.402, 0.525, 4.368], [9.871, 0.227, 2.848], [7.961, 9.638, 0.945], [9.495, 3.899, 6.74], [1.635, 2.808, 6.684], [8.857, 2.466, 9.023], [10.118, 0.865, 7.046], [3.735, 10.094, 10.001], [3.742, 1.79, 4.274], [8.21, 5.963, 5.079], [9.932, 9.086, 5.018], [0.429, 8.454, 7.484], [5.949, 5.549, 3.56], [1.635, 4.587, 1.275], [8.558, 7.403, 0.071], [9.62, 5.022, 10.372], [6.046, 3.462, 8.367]], "Si": [[1.45, 8.849, 1.197], [8.609, 6.008, 9.622], [5.104, 6.247, 2.37], [7.1, 2.029, 4.486], [9.933, 1.758, 3.254], [5.627, 3.617, 6.763], [3.41, 0.538, 0.894]], "Ta": [[9.552, 9.539, 6.76], [6.578, 9.766, 8.175], [2.384, 2.848, 4.896], [10.26, 2.638, 7.814], [1.676, 7.073, 6.793], [5.359, 4.72, 9.892], [3.835, 8.19, 9.594]]}}, "structure_relaxed_by_dft": {"cubic_cell_side_angstrom": 10.451, "positions_angstrom": {"Al": [[5.962, 9.464, 5.361], [7.157, 2.415, 9.457], [2.219, 3.444, 0.055], [7.527, 8.096, 1.468], [6.719, 3.984, 2.085], [2.687, 3.803, 7.816], [1.861, 5.51, 2.754], [4.805, 0.656, 3.466], [6.436, 6.1, 5.144], [9.245, 5.598, 6.522], [3.974, 7.897, 4.312], [9.122, 9.192, 10.248], [9.971, 4.474, 1.531], [8.909, 6.102, 3.42], [9.889, 9.019, 3.27]], "O": [[0.883, 2.096, 4.071], [2.318, 5.499, 7.554], [5.911, 7.475, 1.745], [8.721, 2.012, 4.349], [3.624, 6.687, 2.921], [8.202, 4.952, 2.249], [3.623, 3.86, 9.402], [7.002, 5.626, 9.671], [4.455, 9.537, 4.159], [2.473, 4.484, 4.051], [6.463, 0.889, 9.111], [0.348, 9.334, 0.113], [4.428, 6.332, 9.767], [6.611, 2.592, 5.93], [0.269, 6.248, 5.91], [5.626, 7.657, 5.104], [8.552, 7.786, 2.934], [2.634, 7.537, 5.296], [5.275, 10.011, 6.888], [8.899, 6.308, 8.064], [4.035, 3.344, 6.648], [7.581, 9.331, 6.378], [1.209, 3.252, 9.021], [6.601, 3.292, 0.415], [0.079, 5.573, 2.943], [2.716, 1.935, 0.616], [2.959, 8.129, 8.018], [5.136, 4.899, 1.417], [0.794, 8.191, 2.509], [2.357, 10.102, 1.762], [2.501, 7.834, 0.476], [8.581, 9.538, 8.594], [6.421, 2.776, 3.266], [9.868, 2.794, 2.007], [5.943, 5.131, 6.451], [5.777, 8.453, 9.209], [4.763, 0.721, 1.77], [6.432, 0.506, 4.357], [9.888, 0.227, 2.809], [7.923, 9.671, 0.941], [9.453, 3.876, 6.799], [1.61, 2.866, 6.648], [8.853, 2.367, 9.035], [10.141, 0.875, 7.013], [3.742, 10.077, 10.029], [3.752, 1.781, 4.291], [8.214, 5.953, 5.079], [9.916, 9.119, 5.02], [0.403, 8.424, 7.489], [5.955, 5.513, 3.566], [1.612, 4.584, 1.248], [8.575, 7.432, 0.066], [9.562, 4.997, 10.346], [6.086, 3.46, 8.374]], "Si": [[1.447, 8.882, 1.2], [8.586, 6.046, 9.622], [5.123, 6.239, 2.382], [7.117, 2.011, 4.483], [9.931, 1.755, 3.227], [5.643, 3.596, 6.774], [3.424, 0.545, 0.908]], "Ta": [[9.56, 9.538, 6.771], [6.576, 9.769, 8.197], [2.379, 2.838, 4.873], [10.247, 2.613, 7.838], [1.696, 7.066, 6.799], [5.364, 4.744, 9.88], [3.827, 8.212, 9.59]]}}, "run_times": ["a learned potential's quench at 7 K/ps in LAMMPS, 4 melts to a run, 4 runs (398 to 400 atoms): 2,539 to 4,233 s each on 4 vCPUs (AMD EPYC, Intel Xeon).", "a learned potential's quench of 6 small cells in LAMMPS (83 atoms): 200 s on 4 vCPUs (AMD EPYC).", "r²SCAN relaxation, 6 runs (80 to 83 atoms): 29 to 64 s each on 16 vCPUs (AMD EPYC).", "r²SCAN single point, 6 runs (80 to 83 atoms): 6 to 12 s each on 16 vCPUs (AMD EPYC).", "HSE06 single point, 6 runs (80 to 83 atoms): 14 to 22 s each on 16 vCPUs (AMD EPYC)."]}